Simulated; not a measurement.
{"material": "Imma Zn₂SnO₄(011) [spinel (111)] on I-42d MgGeP₂(100)", "family": "junctions of semiconductors and insulators", "design": {"substrate": "MgGeP2", "film": "Zn2SnO4", "fit": 1}, "method": "One abrupt interface between two stoichiometric slabs in vacuum, at 0 K, with the film strained to the substrate. Indices are on the axes of each space group's standard setting. Each crystal was relaxed beforehand in r²SCAN+rVV10 in VASP. The learned potential PET-MAD ranked its faces and endings, and with D3 chose the arrangement, and but for magnetic metals and some other magnets set the film's thinning and inner displacements and each slab's far face, which DFT holds as they are. r²SCAN+rVV10 in our DFT code (PAW, 480 eV, dipole correction) relaxed up to 6 Å on each side of the interface, and the same atoms of each slab alone, for up to three pairs of endings. The values are those of the pair with the highest work of separation less the cost of its two cuts, which is the potential's less what the bare slabs gain in DFT. Band edges are those of the unstrained bulk crystals in HSE06, plus any spin–orbit shift from r²SCAN in VASP, lined up by the atoms' potentials in each slab's middle, and followed to the interface along any field there.", "check_against_measurements": {"summary": "The valence offsets were compared with published measurements on 103 pairs, whatever face was measured, and the conduction offsets on 40, many of them derived from measured gaps. They were 0.91 and 0.93 eV off (root mean square). Half of the valence offsets were within 0.38 eV, but 19 missed by over 1 eV, and the worst by 3.9 eV. Sorted afterwards, those with a face that is said to be made neutral by a partly filled plane, or with a warning of a field, did no better than predicting no change, and those with a gap of over 6 eV were about 1.2 eV off. The work and the dipole are unchecked. About a fifth of the library was added after this comparison: most of its magnets, ordered alloys and semimetals, every crystal of over 24 atoms, and those with Pr, Nd or a noble gas.", "properties": {"valence offset": {"bar": "missed, with a mean error in a change of 0.92 eV, against a bar of 0.35 and 1.76 for predicting no change", "least_change_taken_as_resolved": "0.95 eV"}, "conduction offset": {"bar": "missed, with a mean error in a change of 0.70 eV, against a bar of 0.35 and 1.42 for predicting no change", "least_change_taken_as_resolved": "0.95 eV"}}}, "warnings": ["Zn₂SnO₄ is a small ordered cell, which stands for a crystal whose mixed atoms are usually disordered. Its gap and band edges may differ from a random one's by a few tenths of an eV.", "Nothing tests how far the two crystals would react in time, or whether this interface could be grown. Other faces, endings or oxygen contents can give very different values."], "caution": "Some of these results are doubtful; see the notes after them.", "substrate": {"formula": "MgGeP2", "space_group": "I-42d", "lattice_lengths_A": [5.746, 5.746, 10.588], "face": "(100)", "cells_in_the_ending": 1, "outer_planes_before_relaxing": "P₂, Mg₂Ge₂ at 1.4 Å, P₃ at 2.8 Å (the cut goes through a plane of P₄, and leaves it partly filled, with P₂)", "on_the_relaxed_bare_face": "each element's outermost atom lies at a depth of 0.0 Å for P, 1.4 Å for Ge and 1.6 Å for Mg", "hse06_gap_eV": 2.09, "r2scan_rvv10_gap_without_spin_orbit_coupling_eV": 1.67, "spin_orbit_coupling_included": true, "bare_ionisation_energy_eV": 5.74, "bare_electron_affinity_eV": 3.66}, "film": {"formula": "Zn2SnO4", "space_group": "Imma", "lattice_lengths_A": [5.984, 6.236, 8.66], "face": "(011)", "cells_in_the_ending": 2, "outer_planes_before_relaxing": "O₄, Zn₂ at 0.7 Å, Sn₂ at 1.3 Å, Zn₂ at 1.8 Å", "on_the_relaxed_bare_face": "each element's outermost atom lies at a depth of 0.0 Å for O, 0.7 Å for Zn and 0.9 Å for Sn", "note": "The lattice lengths are the unstrained crystal's, and the bare levels the strained film's.", "hse06_gap_eV": 2.82, "r2scan_rvv10_gap_without_spin_orbit_coupling_eV": 1.53, "spin_orbit_coupling_included": true, "bare_ionisation_energy_eV": 8.15, "bare_electron_affinity_eV": 5.34}, "fit": "2 cells of Zn₂SnO₄(011) on 1 of MgGeP₂(100), with [100] along [010], in 60.8 Å² and 196 atoms; the film is strained by −0.8% and −4.0% in the plane and +1.7% along its normal", "values": {"valence_offset_eV": -1.04, "conduction_offset_eV": -0.31, "work_of_separation_J_per_m2": 2.24, "shortest_distance_across_A": 1.63, "interface_dipole_eV": 1.37, "alignment": "staggered (type II), with the lower conduction edge in Zn₂SnO₄ and the higher valence edge in MgGeP₂"}, "standard_errors": {"work_of_separation_J_per_m2": 0.05, "valence_offset_eV": 0.51, "conduction_offset_eV": 0.51, "interface_dipole_eV": 0.6, "shortest_distance_across_A": 0.03}, "definitions": {"valence_offset_eV": "The film's valence edge less the substrate's.", "conduction_offset_eV": "The film's conduction edge less the substrate's.", "work_of_separation_J_per_m2": "The energy to part the interface into two relaxed slabs, with the film still strained.", "shortest_distance_across_A": "The shortest distance between an atom of the substrate and one of the film.", "interface_dipole_eV": "How far joining raises the film's levels against the substrate's, from where a common vacuum level puts them.", "standard_errors": "Rough allowances for tied endings, a field in a slab, charge in r²SCAN's bands or a semimetal's gap on the k-mesh. They aren't statistical, and leave out the method's own error."}, "search": ["the learned potential PET-MAD, with D3's dispersion, relaxed 128 placings of 6 pairs of endings, and has a work of separation of 2.06 J/m² for this one", "MgGeP₂ ends, before relaxing and in one cell of its face, in P₂, Mg₂Ge₂ at 1.4 Å, P₃ at 2.8 Å (the cut goes through a plane of P₄, and leaves it partly filled, with P₂)", "Zn₂SnO₄(011) is made neutral by a partly filled outer plane, and ends, before relaxing and in 2 cells of its face, in O₄, Zn₂ at 0.7 Å, Sn₂ at 1.3 Å, Zn₂ at 1.8 Å", "Zn₂SnO₄'s indices are on its ordered cell's axes, and its (011) is the (111) face of its parent spinel"], "other_endings": ["in the same DFT with Zn₂SnO₄ ending in another arrangement of the same planes, which ranks 0.15 J/m² behind: valence offset −2.07 eV, conduction offset −1.34 eV, dipole +0.16 eV and work of separation 2.13 J/m², with a bare ionisation energy of 7.97 eV for Zn₂SnO₄ and O–P nearest across (its joined cell's furthest atom, of O, moved 2.63 Å; less sure, for a rearranged joined cell and the start of a reaction or of mixing)", "in the same DFT with MgGeP₂ ending in P₂, Mg₂Ge₂ at 1.6 Å, P₃ at 3.0 Å (the cut goes through a plane of P₃, and leaves it partly filled, with P₂) and Zn₂SnO₄ ending in another arrangement of the same planes, which ranks 0.36 J/m² behind: valence offset −1.81 eV, conduction offset −1.08 eV, dipole −0.05 eV and work of separation 2.04 J/m², with a bare ionisation energy of 6.20 eV for MgGeP₂, a bare ionisation energy of 7.97 eV for Zn₂SnO₄ and O–P nearest across (its joined cell's furthest atom, of O, moved 2.43 Å; less sure, for states deep in a bare slab's gap, a rearranged joined cell and the start of a reaction or of mixing)", "another pair of endings ties with the first, in this ranking or in the potential's alone, so its values could have come first"], "bonding": "shortest distance across 1.63 Å (O–P, the film's atom first); contacts within 1.17 times their covalent radii and 0.7 Å of both atoms' shortest: O–P 1.6 per nm² at 1.63 Å, O–Ge 1.6 per nm² at 1.84 Å, O–Mg 4.9 per nm² at 1.89–2.05 Å, Zn–P 1.6 per nm² at 2.33 Å, Sn–P 1.6 per nm² at 2.49 Å", "structure": {"cell_A": [[5.746, 0.0, 0.0], [0.0, 10.588, 0.0], [0.0, 0.0, 60.48]], "symbols": "P P Mg Mg Ge Ge P P P P Mg Mg Ge Ge P P P P Mg Mg Ge Ge P P P P Mg Mg Ge Ge P P P P Mg Mg Ge Ge P P P P Mg Mg Ge Ge P P P P Mg Mg Ge Ge P P O O O O Zn Zn Sn Zn Zn Sn O O O O O O O O Zn Zn Sn Sn Zn Zn O O O O O O O O Zn Zn Sn Zn Zn Sn O O O O O O O O Zn Zn Sn Sn Zn Zn O O O O O O O O Zn Zn Sn Zn Zn Sn O O O O O O O O Zn Zn Sn Sn Zn Zn O O O O O O O O Zn Zn Sn Zn Zn Sn O O O O O O O O Zn Zn Sn Sn Zn Zn O O O O O O O O Zn Zn Sn Zn Zn Sn O O O O O O O O Zn Zn Sn Sn Zn Zn O O O O", "substrate_atoms": 56, "positions_from_the_learned_potential_A": [[3.9, 5.69, 7.26], [2.24, 4.25, 7.44], [5.26, 0.74, 9.11], [3.18, 7.46, 8.89], [0.03, 5.06, 8.75], [3.33, 2.54, 8.7], [4.5, 3.84, 10.25], [1.73, 1.38, 10.05], [1.16, 6.67, 10.06], [4.31, 9.28, 10.27], [2.85, 5.29, 11.56], [0.17, 2.52, 11.72], [2.84, 10.59, 11.57], [0.0, 7.96, 11.6], [1.44, 9.26, 12.86], [4.48, 6.62, 13.04], [4.14, 1.32, 13.04], [1.44, 3.97, 13.21], [5.75, 0.0, 14.47], [2.87, 7.94, 14.47], [5.75, 5.29, 14.47], [2.87, 2.65, 14.47], [4.31, 3.97, 15.74], [1.61, 1.32, 15.91], [1.26, 6.62, 15.91], [4.31, 9.26, 16.08], [2.87, 5.29, 17.35], [5.75, 2.65, 17.35], [2.87, 0.0, 17.35], [5.75, 7.94, 17.35], [1.44, 9.26, 18.61], [4.48, 6.62, 18.78], [4.14, 1.32, 18.78], [1.44, 3.97, 18.95], [5.75, 0.0, 20.22], [2.87, 7.94, 20.22], [5.75, 5.29, 20.22], [2.87, 2.65, 20.22], [4.31, 3.97, 21.48], [1.61, 1.32, 21.65], [1.26, 6.62, 21.65], [4.29, 9.32, 21.86], [2.95, 5.38, 22.99], [5.63, 2.5, 23.11], [2.82, 0.03, 23.14], [0.01, 7.97, 23.05], [1.45, 9.21, 24.39], [4.47, 6.7, 24.51], [4.03, 1.22, 24.79], [1.51, 3.96, 24.44], [5.47, 10.07, 25.97], [2.97, 8.02, 26.05], [0.21, 5.37, 25.65], [2.95, 2.99, 25.92], [4.67, 4.06, 27.12], [1.16, 6.71, 27.31], [4.73, 2.83, 53.22], [1.86, 8.12, 53.22], [4.73, 6.16, 53.02], [1.86, 0.86, 53.02], [0.46, 7.16, 52.11], [3.25, 7.16, 52.11], [4.73, 4.43, 52.01], [3.34, 1.87, 52.1], [0.39, 1.87, 52.11], [1.86, 9.73, 52.01], [4.73, 2.82, 50.74], [1.86, 8.11, 50.74], [1.86, 2.64, 50.83], [4.73, 7.93, 50.83], [0.39, 5.43, 50.8], [3.33, 5.42, 50.8], [3.26, 0.13, 50.8], [0.46, 0.13, 50.8], [1.86, 4.4, 49.96], [4.73, 9.7, 49.96], [4.73, 6.34, 49.52], [1.86, 1.05, 49.52], [4.73, 2.95, 48.85], [1.86, 8.25, 48.85], [0.5, 1.9, 48.18], [3.21, 1.9, 48.18], [3.38, 7.19, 48.18], [0.34, 7.19, 48.18], [4.73, 4.78, 48.21], [1.86, 10.07, 48.21], [1.86, 4.51, 48.02], [4.73, 9.8, 48.02], [3.29, 5.46, 46.9], [0.42, 5.46, 46.9], [1.86, 2.81, 46.9], [0.42, 0.17, 46.9], [3.29, 0.16, 46.9], [4.73, 8.11, 46.9], [1.86, 1.12, 45.78], [4.73, 6.42, 45.78], [4.73, 0.91, 45.6], [1.86, 6.2, 45.6], [3.23, 3.74, 45.62], [0.49, 3.73, 45.62], [0.35, 9.03, 45.62], [3.36, 9.03, 45.62], [4.73, 2.7, 44.85], [1.86, 8.0, 44.85], [1.86, 4.62, 44.33], [4.73, 9.92, 44.33], [1.86, 1.24, 43.81], [4.73, 6.54, 43.81], [3.36, 0.21, 43.03], [0.35, 0.21, 43.03], [0.49, 5.51, 43.03], [3.23, 5.51, 43.03], [1.86, 3.04, 43.05], [4.73, 8.33, 43.05], [4.73, 2.83, 42.88], [1.86, 8.12, 42.88], [0.42, 3.78, 41.75], [3.29, 3.78, 41.75], [4.73, 1.14, 41.75], [3.29, 9.08, 41.75], [0.42, 9.07, 41.75], [1.86, 6.43, 41.75], [4.73, 10.03, 40.63], [1.86, 4.74, 40.63], [1.86, 9.82, 40.46], [4.73, 4.52, 40.46], [0.35, 2.06, 40.48], [3.36, 2.06, 40.48], [3.23, 7.35, 40.48], [0.49, 7.35, 40.48], [1.86, 1.03, 39.7], [4.73, 6.32, 39.7], [4.73, 2.94, 39.18], [1.86, 8.24, 39.18], [4.73, 10.15, 38.66], [1.86, 4.86, 38.66], [0.49, 9.12, 37.88], [3.23, 9.12, 37.88], [3.36, 3.83, 37.88], [0.35, 3.83, 37.88], [4.73, 1.36, 37.9], [1.86, 6.66, 37.9], [1.86, 1.15, 37.73], [4.73, 6.44, 37.73], [3.29, 2.11, 36.61], [0.42, 2.1, 36.61], [1.86, 10.04, 36.61], [0.42, 7.4, 36.61], [3.29, 7.39, 36.61], [4.73, 4.75, 36.61], [1.86, 8.35, 35.48], [4.73, 3.06, 35.48], [4.73, 8.14, 35.31], [1.86, 2.84, 35.31], [3.23, 0.38, 35.33], [0.49, 0.38, 35.33], [0.35, 5.67, 35.33], [3.36, 5.67, 35.33], [4.73, 9.94, 34.55], [1.86, 4.64, 34.55], [1.86, 1.26, 34.03], [4.73, 6.56, 34.03], [1.86, 8.47, 33.51], [4.73, 3.18, 33.51], [3.35, 7.43, 32.71], [0.36, 7.45, 32.7], [0.47, 2.14, 32.7], [3.24, 2.13, 32.69], [1.84, 10.26, 32.73], [4.77, 4.97, 32.72], [4.7, 10.07, 32.54], [1.87, 4.74, 32.58], [0.37, 0.43, 31.51], [3.27, 0.42, 31.45], [4.71, 8.35, 31.49], [3.35, 5.64, 31.47], [0.46, 5.7, 31.46], [1.86, 3.07, 31.45], [4.76, 6.7, 30.32], [1.79, 1.32, 30.38], [1.95, 6.34, 30.22], [4.63, 1.15, 29.96], [0.32, 9.24, 30.14], [3.35, 9.26, 30.12], [3.23, 3.92, 30.15], [0.56, 3.95, 30.06], [1.84, 8.14, 29.68], [4.75, 2.99, 29.33], [4.76, 10.09, 28.83], [1.97, 4.83, 28.76], [4.91, 6.93, 28.42], [1.46, 1.47, 28.53], [3.86, 5.32, 27.79], [0.43, 0.22, 27.61], [4.26, 8.86, 27.3], [2.08, 2.99, 27.6]], "relaxed_positions_A": [[3.9, 5.69, 7.26], [2.24, 4.25, 7.44], [5.26, 0.74, 9.11], [3.18, 7.46, 8.89], [0.03, 5.06, 8.75], [3.33, 2.54, 8.7], [4.5, 3.84, 10.25], [1.73, 1.38, 10.05], [1.16, 6.67, 10.06], [4.31, 9.28, 10.27], [2.85, 5.29, 11.56], [0.17, 2.52, 11.72], [2.84, 10.59, 11.57], [0.0, 7.96, 11.6], [1.44, 9.26, 12.86], [4.48, 6.62, 13.04], [4.14, 1.32, 13.04], [1.44, 3.97, 13.21], [5.75, 0.0, 14.47], [2.87, 7.94, 14.47], [5.75, 5.29, 14.47], [2.87, 2.65, 14.47], [4.31, 3.97, 15.74], [1.61, 1.32, 15.91], [1.26, 6.62, 15.91], [4.31, 9.26, 16.08], [2.87, 5.29, 17.35], [5.75, 2.65, 17.35], [2.87, 0.0, 17.35], [5.75, 7.94, 17.35], [1.44, 9.26, 18.61], [4.48, 6.62, 18.78], [4.14, 1.32, 18.78], [1.44, 3.97, 18.95], [5.75, 0.0, 20.22], [2.87, 7.94, 20.22], [5.75, 5.29, 20.22], [2.87, 2.65, 20.22], [4.31, 3.97, 21.48], [1.61, 1.32, 21.65], [1.26, 6.62, 21.65], [4.29, 9.32, 21.87], [2.9, 5.33, 23.0], [5.6, 2.45, 23.15], [2.82, 0.03, 23.18], [-0.0, 7.96, 23.07], [1.46, 9.18, 24.41], [4.46, 6.62, 24.46], [4.05, 1.16, 24.83], [1.51, 3.87, 24.45], [5.5, 9.91, 26.14], [3.0, 7.9, 26.1], [0.18, 5.29, 25.64], [2.92, 2.93, 26.01], [4.63, 4.08, 27.15], [1.11, 6.64, 27.23], [4.76, 2.92, 53.16], [1.88, 8.21, 53.16], [4.76, 6.24, 52.97], [1.89, 0.95, 52.97], [0.49, 7.25, 52.05], [3.28, 7.24, 52.05], [4.76, 4.52, 51.95], [3.37, 1.95, 52.05], [0.41, 1.95, 52.06], [1.89, 9.81, 51.95], [4.76, 2.9, 50.68], [1.89, 8.2, 50.68], [1.89, 2.72, 50.77], [4.76, 8.02, 50.77], [0.41, 5.51, 50.74], [3.36, 5.51, 50.74], [3.29, 0.22, 50.74], [0.49, 0.22, 50.74], [1.89, 4.49, 49.91], [4.76, 9.78, 49.91], [4.76, 6.43, 49.47], [1.88, 1.13, 49.47], [4.76, 3.04, 48.79], [1.89, 8.33, 48.79], [0.53, 1.98, 48.12], [3.24, 1.98, 48.12], [3.41, 7.28, 48.12], [0.37, 7.28, 48.12], [4.76, 4.86, 48.15], [1.88, 10.16, 48.15], [1.89, 4.59, 47.96], [4.76, 9.89, 47.96], [3.32, 5.55, 46.85], [0.45, 5.54, 46.85], [1.89, 2.9, 46.84], [0.45, 0.25, 46.85], [3.32, 0.25, 46.85], [4.76, 8.19, 46.84], [1.89, 1.21, 45.72], [4.76, 6.5, 45.72], [4.76, 0.99, 45.55], [1.88, 6.29, 45.55], [3.25, 3.82, 45.57], [0.52, 3.82, 45.57], [0.38, 9.12, 45.57], [3.39, 9.11, 45.57], [4.76, 2.79, 44.79], [1.89, 8.08, 44.79], [1.89, 4.71, 44.27], [4.76, 10.0, 44.27], [1.89, 1.33, 43.75], [4.76, 6.62, 43.75], [3.39, 0.3, 42.97], [0.38, 0.3, 42.97], [0.52, 5.59, 42.97], [3.25, 5.59, 42.97], [1.88, 3.13, 43.0], [4.76, 8.42, 43.0], [4.76, 2.91, 42.82], [1.88, 8.21, 42.82], [0.45, 3.87, 41.7], [3.32, 3.87, 41.7], [4.76, 1.22, 41.7], [3.32, 9.16, 41.7], [0.45, 9.16, 41.7], [1.89, 6.52, 41.7], [4.76, 10.12, 40.57], [1.89, 4.82, 40.57], [1.88, 9.9, 40.4], [4.76, 4.61, 40.4], [0.38, 2.14, 40.42], [3.39, 2.14, 40.42], [3.25, 7.44, 40.42], [0.52, 7.44, 40.42], [1.89, 1.11, 39.65], [4.76, 6.41, 39.65], [4.76, 3.03, 39.12], [1.89, 8.32, 39.12], [4.76, 10.24, 38.6], [1.89, 4.95, 38.6], [0.52, 9.21, 37.83], [3.25, 9.21, 37.83], [3.39, 3.92, 37.83], [0.38, 3.91, 37.83], [4.76, 1.45, 37.85], [1.88, 6.74, 37.85], [1.88, 1.23, 37.68], [4.76, 6.53, 37.68], [3.32, 2.19, 36.55], [0.45, 2.19, 36.55], [1.89, 10.13, 36.55], [0.45, 7.49, 36.55], [3.32, 7.48, 36.55], [4.76, 4.84, 36.55], [1.89, 8.44, 35.42], [4.76, 3.14, 35.42], [4.76, 8.22, 35.25], [1.88, 2.93, 35.25], [3.25, 0.47, 35.27], [0.52, 0.46, 35.27], [0.38, 5.76, 35.27], [3.39, 5.76, 35.27], [4.76, 10.02, 34.5], [1.89, 4.73, 34.5], [1.89, 1.35, 33.97], [4.76, 6.64, 33.97], [1.89, 8.56, 33.45], [4.76, 3.27, 33.45], [3.4, 7.53, 32.66], [0.4, 7.51, 32.68], [0.51, 2.24, 32.69], [3.26, 2.24, 32.7], [1.89, 10.35, 32.71], [4.79, 5.06, 32.69], [4.78, 10.14, 32.55], [1.91, 4.82, 32.53], [0.44, 0.44, 31.32], [3.36, 0.51, 31.47], [4.78, 8.47, 31.4], [3.39, 5.74, 31.41], [0.5, 5.79, 31.4], [1.88, 3.13, 31.42], [4.81, 6.76, 30.28], [1.86, 1.43, 30.35], [2.0, 6.42, 30.13], [4.72, 1.25, 30.12], [0.36, 9.33, 30.15], [3.41, 9.35, 30.15], [3.27, 4.0, 30.12], [0.59, 4.07, 30.06], [1.86, 8.27, 29.91], [4.82, 3.02, 29.44], [4.05, 10.63, 28.54], [2.0, 4.86, 28.73], [4.93, 7.22, 28.41], [1.67, 1.16, 28.42], [3.84, 5.38, 27.74], [0.12, 0.42, 27.64], [4.27, 8.74, 27.3], [1.96, 3.0, 27.58]], "largest_force_eV_per_A": 0.026}, "notes_on_the_results": {"known_limit": "Our DFT code often warns that a k-mesh, which is shifted off Γ, lacks the crystal's symmetry. For 107 bulk crystals with that warning, the HSE06 gaps were within 0.1 eV of VASP's. Its effect on the slabs is untested. ", "warnings": ["MgGeP₂'s bare levels, and so the dipole, are those of its partly filled plane, and may be far from a real surface's. So may the line-up, where the crystals hardly bond.", "Zn₂SnO₄'s bare levels, and so the dipole, are those of its partly filled plane, and may be far from a real surface's. So may the line-up, where the crystals hardly bond.", "Alone, the slab of Zn₂SnO₄ has rearranged, moving an atom of O by 1.3 Å. Its bare levels are that slab's, and the work is measured against it."]}, "run_times": ["structure search with the learned potential PET-MAD and D3 (196 atoms): 1,249 s on 16 vCPUs (AMD EPYC).", "r²SCAN+rVV10 potentials and edges of a bulk crystal in our DFT code, 2 runs (8 to 14 atoms): 5 to 10 s each on 16 vCPUs (AMD EPYC).", "HSE06 band edges of a bulk crystal in our DFT code, 2 runs (8 to 14 atoms): 10 to 15 s each on 16 vCPUs (AMD EPYC).", "r²SCAN+rVV10 relaxation of a slab in our DFT code, 7 runs (56 to 196 atoms): 66 to 998 s each on 16 vCPUs (AMD EPYC).", "r²SCAN+rVV10 single point of a slab in our DFT code, 7 runs (56 to 196 atoms): 25 to 317 s each on 16 vCPUs (AMD EPYC, Intel Xeon)."]}